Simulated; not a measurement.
{"formula": "Fr2KTlBr6", "space_group": "Fm-3m", "property": "orbital make-up of the electronic states", "method": {"name": "r²SCAN+rVV10, with Löwdin's projections of the states", "program": "our DFT code", "known_error": "In our tests on 61 crystals, our DFT code and VASP agreed within 0.05 eV on a centre and 1 point on a share nine times in ten, but another choice of orbitals often changes a share by 10 to 60% of itself, and typically moves a centre by 0.1 eV, or by 0.3 for an early metal's d and 0.7 for a metal's p."}, "notes": ["Our DFT code projects the states on free atoms' orbitals, made orthogonal by Löwdin's method, and our own script averages over energy, so counts and shares are approximate.", "A shell's centre is the mean energy of the middle 80% of its filled states, over all its element's atoms, and its marks are the means around their 10% and 90% points. Its count includes its share of the bonds, so a formally empty shell has one too.", "Energies are from the valence-band top, and states are counted down to −17 eV. A shell may have gaps between its marks, so its centre is a mean and needn't be a level. Weight in a distant band can pull a mark far out, and the centre too.", "The shares of the highest filled and the lowest empty state are means over any states that are degenerate with them. Those within 0.3 eV can differ, since a flatter band nearby can outweigh that state.", "The rest of the states lies in shells that aren't named, such as most elements' outer s, or in no orbital, as between the atoms. Most metals' empty p shells aren't projected on, so their neighbours' counts and shares take in part of that weight.", "These states are calculated without spin–orbit coupling, which would split Br 4p and Tl 6p.", "The remaining notes are on the crystal's structure and ground state.", "Nearly all the compounds of Fr from which the hull is built are copies of like elements' compounds, so a missing competing phase is likelier than usual.", "The gap of a halide in r²SCAN+rVV10 is typically 25 to 35% too narrow, by our tests."], "values": {"filled_shells": {"K 3p": {"electrons_per_atom": 6.0, "centre_eV": -11.71, "lower_mark_eV": -12.0, "upper_mark_eV": -11.7}, "Tl 6s": {"electrons_per_atom": 1.1, "centre_eV": -5.55, "lower_mark_eV": -11.3, "upper_mark_eV": -5.1}, "Tl 6p": {"electrons_per_atom": 1.4, "centre_eV": null, "lower_mark_eV": null, "upper_mark_eV": -2.1}, "Br 4p": {"electrons_per_atom": 5.5, "centre_eV": -0.86, "lower_mark_eV": -2.5, "upper_mark_eV": -0.2}}, "shares_within_0.3_eV_of_the_valence_band_top_percent": {"Br 4p": 99, "the rest": 1}, "shares_within_0.3_eV_of_the_conduction_band_bottom_percent": {"Br 4p": 45, "Tl 6s": 40, "the rest": 15}, "shares_of_the_highest_filled_state_percent": {"Br 4p": 100}, "shares_of_the_lowest_empty_state_percent": {"Br 4p": 41, "Tl 6s": 40, "the rest": 19}}, "structure": {"cell": {"a": 11.584}, "sites": [["Fr", "8c", 0.25, 0.25, 0.25], ["K", "4a", 0, 0, 0], ["Tl", "4b", 0.5, 0.5, 0.5], ["Br", "24e", 0.264, 0, 0]], "relaxed_in": "r²SCAN+rVV10", "starting_structure": "a guess, made by putting other elements into another crystal's structure, with its cell estimated from like compounds, by learned potentials and a fit to DFT's volumes"}, "ground_state": {"method": "r²SCAN+rVV10", "program": "our DFT code", "energy_above_hull_meV_per_atom": 21, "magnetic_order": "none"}, "notes_on_the_results": {"notes": ["Part of Tl 6p lies far down, among the s bands, which pull its lower mark down to −13.4 eV, and can pull its centre too, which comes out at −5.95 eV, so neither is given as a value.", "The highest energy at which K 3p holds most of the states is −11.68 eV, and the next band begins 1.35 eV above that."]}, "run_times": {"this_property": ["Our DFT code, r²SCAN+rVV10 single point with density of states (10 atoms, 4×4×4 k-mesh, 9×9×9 k-mesh for the density of states): 16 s on 16 vCPUs (Intel Xeon)."]}}